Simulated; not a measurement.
{"material": "amorphous As₄₀Ge₅Te₄₉S₆", "family": "chalcogenide glasses", "design": {"Ge": 5, "As": 40, "Sb": 0, "Si": 0, "Ga": 0, "chalcogens": {"Te": 89, "S": 11}}, "nominal_atomic_percent": {"As": 40, "Ge": 5, "Te": 48.95, "S": 6.05}, "method": "One small cell of this glass, which a learned potential quenched from the melt. r²SCAN-D3 in the DFT code relaxed the atoms without spin, in a cell whose volume the potential had set, and HSE06 was run on the result. A gap lies between a cell's highest filled and lowest empty levels at Γ. The gap without tail states leaves about four orbitals per hundred atoms out of each band. The formation energy is from the elements' crystals, with no correction. The quench is many orders of magnitude faster than any real melt's, and the glass has no hydrogen or pores, so a deposited film may be denser or lighter. This composition may crystallise or unmix when it is really melted. In tests r²SCAN-D3 lowered the potential's resting cells by 20 to 75 meV/atom, so the potential's structures are approximate.", "check_against_measurements": "None of these values has been checked against measurements.", "atoms_in_the_cell": {"As": 32, "Ge": 4, "S": 5, "Te": 40}, "shows_crystalline_order": false, "formation_energy_ev_per_atom": 0.065, "r2scan_gap_ev": 0.742, "r2scan_gap_without_tail_states_ev": 1.213, "hse06_gap_ev": 1.086, "hse06_gap_without_tail_states_ev": 1.589, "relaxation": {"converged": true, "steps": 13, "energy_change_ev": -2.208, "largest_force_left_ev_per_angstrom": 0.048}, "structure_from_the_learned_potential": {"cubic_cell_side_angstrom": 13.716, "positions_angstrom": {"As": [[5.373, 1.664, 13.353], [8.4, 12.159, 7.706], [12.21, 13.423, 12.054], [4.221, 4.66, 2.025], [7.763, 3.108, 5.265], [10.485, 2.68, 3.162], [7.023, 13.394, 2.506], [2.019, 4.438, 0.888], [10.793, 1.485, 6.358], [5.049, 1.14, 2.083], [3.122, 7.289, 5.519], [8.296, 6.804, 12.257], [9.654, 8.382, 13.655], [12.219, 11.507, 5.087], [2.818, 9.252, 12.121], [0.247, 6.529, 10.77], [0.193, 3.207, 8.616], [7.585, 12.789, 0.098], [1.879, 9.223, 4.545], [13.159, 1.104, 5.626], [4.865, 8.017, 7.233], [4.641, 1.166, 8.107], [11.832, 11.209, 13.171], [2.432, 3.577, 9.672], [4.514, 11.982, 5.208], [6.593, 9.351, 6.029], [3.579, 12.906, 1.587], [10.664, 12.286, 1.385], [8.025, 2.962, 2.756], [10.051, 13.636, 10.854], [8.906, 4.616, 13.335], [3.949, 3.507, 7.617]], "Ge": [[2.099, 8.108, 2.316], [0.32, 8.572, 7.963], [9.343, 9.017, 3.328], [13.035, 9.137, 4.831]], "S": [[13.569, 8.684, 10.157], [7.589, 1.237, 13.165], [12.208, 8.229, 6.734], [8.154, 9.316, 1.409], [10.058, 0.759, 4.322]], "Te": [[6.951, 1.853, 9.276], [1.458, 10.863, 7.407], [10.853, 12.543, 8.586], [3.886, 10.054, 8.615], [6.825, 12.436, 9.85], [10.204, 2.502, 10.185], [5.436, 4.326, 13.415], [5.979, 4.948, 5.594], [0.135, 3.654, 5.43], [2.674, 6.643, 11.892], [6.329, 4.556, 9.965], [1.334, 9.836, 0.512], [5.761, 11.108, 3.038], [11.539, 4.572, 0.16], [5.953, 0.444, 5.595], [5.209, 9.396, 13.226], [5.131, 12.263, 12.757], [11.694, 8.0, 2.871], [11.178, 0.978, 0.434], [6.711, 9.558, 10.272], [12.82, 3.013, 11.056], [8.189, 5.832, 8.362], [12.978, 12.255, 2.703], [0.665, 5.942, 2.55], [12.559, 6.983, 13.002], [9.609, 11.208, 4.69], [10.365, 4.061, 5.552], [1.815, 0.556, 0.063], [2.372, 12.981, 4.064], [7.873, 7.391, 4.8], [0.436, 0.665, 8.021], [8.306, 5.445, 2.05], [3.115, 1.175, 10.433], [2.862, 3.085, 5.246], [9.73, 10.34, 11.865], [1.777, 6.443, 7.606], [4.567, 7.29, 2.068], [10.048, 6.489, 10.322], [1.157, 2.251, 2.105], [8.464, 9.47, 7.954]]}}, "structure_relaxed_by_dft": {"cubic_cell_side_angstrom": 13.716, "positions_angstrom": {"As": [[5.034, 1.473, 13.485], [8.499, 12.022, 7.692], [12.375, 13.57, 11.869], [3.871, 4.557, 1.873], [7.593, 2.974, 5.176], [10.505, 2.757, 3.478], [6.88, 13.215, 2.29], [1.509, 4.562, 1.034], [10.677, 1.556, 6.742], [4.97, 1.095, 2.224], [3.201, 7.5, 5.478], [8.395, 6.855, 12.393], [9.845, 8.514, 13.574], [12.244, 11.52, 4.881], [2.579, 9.319, 12.006], [0.314, 6.507, 10.666], [0.391, 3.293, 8.88], [7.142, 12.674, 13.552], [1.958, 9.479, 4.513], [13.046, 1.205, 5.964], [4.909, 8.167, 7.172], [4.334, 1.049, 8.03], [12.099, 11.21, 12.797], [2.633, 3.763, 9.799], [4.517, 11.856, 5.172], [6.647, 9.56, 6.004], [3.266, 13.032, 1.878], [11.004, 12.092, 1.124], [8.13, 2.737, 2.77], [10.26, 0.1, 10.642], [9.047, 4.717, 13.479], [4.181, 3.519, 7.836]], "Ge": [[2.254, 8.242, 2.325], [0.435, 8.654, 7.983], [9.397, 8.925, 3.319], [13.052, 9.191, 4.762]], "S": [[13.569, 8.673, 10.158], [7.262, 1.155, 13.101], [12.291, 8.434, 6.767], [8.235, 9.145, 1.354], [10.133, 0.792, 4.625]], "Te": [[7.043, 1.312, 8.28], [1.523, 10.939, 7.54], [11.054, 12.672, 8.362], [3.961, 10.055, 8.706], [6.95, 12.343, 9.783], [10.585, 2.76, 10.51], [4.985, 4.085, 13.245], [5.782, 4.728, 5.083], [13.592, 3.722, 5.47], [2.711, 6.72, 11.804], [7.181, 3.193, 10.407], [1.367, 9.915, 0.54], [5.568, 10.986, 2.895], [11.633, 4.907, 0.416], [6.336, 13.7, 5.463], [5.084, 9.533, 12.857], [4.62, 12.355, 12.624], [11.718, 7.75, 3.0], [10.965, 0.85, 0.151], [6.729, 9.347, 10.234], [13.239, 3.05, 11.339], [7.622, 5.506, 8.93], [13.19, 12.277, 2.572], [0.866, 6.151, 2.997], [12.492, 7.103, 12.77], [9.674, 11.231, 4.529], [10.202, 4.223, 5.687], [1.628, 0.764, 0.326], [2.361, 13.231, 4.388], [7.636, 7.547, 4.676], [0.739, 0.827, 8.147], [8.023, 5.272, 2.105], [3.425, 1.372, 10.485], [3.033, 3.625, 5.473], [9.837, 10.389, 11.734], [1.824, 6.516, 7.455], [4.559, 7.11, 1.711], [9.888, 6.384, 10.312], [0.765, 2.442, 2.415], [8.524, 9.361, 7.896]]}}, "run_times": ["a learned potential's quench at 0.5 K/ps in LAMMPS, 4 melts to a run, 4 runs (399 to 400 atoms): 6,869 to 7,013 s each on 4 vCPUs (AMD EPYC).", "a learned potential's quench of 6 small cells in LAMMPS (80 atoms): 196 s on 4 vCPUs (AMD EPYC).", "r²SCAN-D3 relaxation, 6 runs (79 to 81 atoms): 164 to 427 s each on 16 vCPUs (AMD EPYC).", "r²SCAN-D3 single point, 6 runs (79 to 81 atoms): 15 to 19 s each on 16 vCPUs (AMD EPYC, Intel Xeon).", "HSE06 single point, 6 runs (79 to 81 atoms): 43 to 55 s each on 16 vCPUs (AMD EPYC, Intel Xeon)."]}